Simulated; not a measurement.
{"material": "C2/c Bi₂Ti₄O₁₁(201) on Cmcm DyCl₃(001)", "family": "junctions of semiconductors and insulators", "design": {"substrate": "DyCl3", "film": "Bi2Ti4O11", "fit": 1}, "method": "One abrupt interface between two stoichiometric slabs in vacuum, at 0 K, with the film strained to the substrate. Indices are on the axes of each space group's standard setting. Each crystal was relaxed beforehand in r²SCAN+rVV10 in VASP. The learned potential PET-MAD ranked its faces and endings, and with D3 chose the arrangement, and but for magnetic metals and some other magnets set the film's thinning and inner displacements and each slab's far face, which DFT holds as they are. r²SCAN+rVV10 in our DFT code (PAW, 480 eV, dipole correction) relaxed up to 6 Å on each side of the interface, and the same atoms of each slab alone, for up to three pairs of endings. The values are those of the pair with the highest work of separation less the cost of its two cuts, which is the potential's less what the bare slabs gain in DFT. Band edges are those of the unstrained bulk crystals in HSE06, plus any spin–orbit shift from r²SCAN in VASP, lined up by the atoms' potentials in each slab's middle, and followed to the interface along any field there.", "check_against_measurements": {"summary": "The valence offsets were compared with published measurements on 103 pairs, whatever face was measured, and the conduction offsets on 40, many of them derived from measured gaps. They were 0.91 and 0.93 eV off (root mean square). Half of the valence offsets were within 0.38 eV, but 19 missed by over 1 eV, and the worst by 3.9 eV. Sorted afterwards, those with a face that is said to be made neutral by a partly filled plane, or with a warning of a field, did no better than predicting no change, and those with a gap of over 6 eV were about 1.2 eV off. The work and the dipole are unchecked. About a fifth of the library was added after this comparison: most of its magnets, ordered alloys and semimetals, every crystal of over 24 atoms, and those with Pr, Nd or a noble gas.", "properties": {"valence offset": {"bar": "missed, with a mean error in a change of 0.92 eV, against a bar of 0.35 and 1.76 for predicting no change", "least_change_taken_as_resolved": "0.95 eV"}, "conduction offset": {"bar": "missed, with a mean error in a change of 0.70 eV, against a bar of 0.35 and 1.42 for predicting no change", "least_change_taken_as_resolved": "0.95 eV"}}}, "known_limit": "Where our DFT code holds a lanthanide's 4f shell in the core, it uses pslibrary's PAW files with an added f projector. That projector was set by agreement with VASP, so a repeat in VASP isn't wholly independent. Our DFT code often warns that a k-mesh, which is shifted off Γ, lacks the crystal's symmetry. For 107 bulk crystals with that warning, the HSE06 gaps were within 0.1 eV of VASP's. Its effect on the slabs is untested.", "warnings": ["The 4f electrons of Dy are held in the core, as for a trivalent atom, by pslibrary's PAW files with an added f projector that was set by agreement with VASP.", "Only those faces of Bi₂Ti₄O₁₁ that have small cells were tried, so it may have one of lower energy.", "Nothing tests how far the two crystals would react in time, or whether this interface could be grown. Other faces, endings or oxygen contents can give very different values."], "caution": "Some of these results are doubtful; see the notes after them.", "substrate": {"formula": "DyCl3", "space_group": "Cmcm", "lattice_lengths_A": [3.777, 11.799, 8.463], "face": "(001)", "cells_in_the_ending": 1, "outer_planes_before_relaxing": "Cl, DyCl at 1.6 Å", "on_the_relaxed_bare_face": "each element's outermost atom lies at a depth of 0.0 Å for Cl and 1.7 Å for Dy", "hse06_gap_eV": 4.78, "r2scan_rvv10_gap_without_spin_orbit_coupling_eV": 3.98, "spin_orbit_coupling_included": true, "bare_ionisation_energy_eV": 8.62, "bare_electron_affinity_eV": 3.83}, "film": {"formula": "Bi2Ti4O11", "space_group": "C2/c", "lattice_lengths_A": [14.6, 3.801, 14.941], "face": "(201)", "cells_in_the_ending": 1, "outer_planes_before_relaxing": "O, O₂ at 0.5 Å, BiTiO₂ at 1.0 Å, Ti₂O₂ at 1.5 Å", "on_the_relaxed_bare_face": "each element's outermost atom lies at a depth of 0.0 Å for O, 0.8 Å for Bi and 1.1 Å for Ti", "note": "The lattice lengths are the unstrained crystal's, and the bare levels the strained film's.", "hse06_gap_eV": 3.56, "r2scan_rvv10_gap_without_spin_orbit_coupling_eV": 2.52, "spin_orbit_coupling_included": true, "bare_ionisation_energy_eV": 7.95, "bare_electron_affinity_eV": 4.4}, "fit": "1 cell of Bi₂Ti₄O₁₁(201) on 3 of DyCl₃(001), with [010] along [100], in 66.8 Å² and 162 atoms; the film is strained by +4.2% and −0.6% in the plane and −0.9% along its normal", "values": {"valence_offset_eV": 0.27, "conduction_offset_eV": -0.95, "work_of_separation_J_per_m2": 0.48, "shortest_distance_across_A": 2.13, "interface_dipole_eV": -0.39, "alignment": "straddling (type I), with the lower conduction edge in Bi₂Ti₄O₁₁ and the higher valence edge in Bi₂Ti₄O₁₁"}, "standard_errors": {}, "definitions": {"valence_offset_eV": "The film's valence edge less the substrate's.", "conduction_offset_eV": "The film's conduction edge less the substrate's.", "work_of_separation_J_per_m2": "The energy to part the interface into two relaxed slabs, with the film still strained.", "shortest_distance_across_A": "The shortest distance between an atom of the substrate and one of the film.", "interface_dipole_eV": "How far joining raises the film's levels against the substrate's, from where a common vacuum level puts them."}, "search": ["the learned potential PET-MAD, with D3's dispersion, relaxed 32 placings, and has a work of separation of 0.49 J/m² for this one", "DyCl₃ ends, before relaxing and in one cell of its face, in Cl, DyCl at 1.6 Å", "Bi₂Ti₄O₁₁ ends, before relaxing and in one cell of its face, in O, O₂ at 0.5 Å, BiTiO₂ at 1.0 Å, Ti₂O₂ at 1.5 Å", "the potential has no spin, and was given Y in place of Dy"], "other_endings": [], "bonding": "shortest distance across 2.13 Å (O–Dy, the film's atom first); contacts within 1.17 times their covalent radii and 0.7 Å of both atoms' shortest: O–Dy 1.5 per nm² at 2.13 Å, Ti–Cl 1.5 per nm² at 2.60 Å", "structure": {"cell_A": [[3.777, 0.0, 0.0], [-1.888, 17.698, 0.0], [0.0, 0.0, 56.0]], "symbols": "Cl Dy Cl Cl Cl Dy Cl Cl Cl Dy Cl Cl Cl Dy Cl Cl Cl Dy Cl Cl Cl Dy Cl Cl Cl Dy Cl Cl Cl Dy Cl Cl Cl Dy Cl Cl Cl Dy Cl Cl Cl Dy Cl Cl Cl Dy Cl Cl Cl Dy Cl Cl Cl Dy Cl Cl Cl Dy Cl Cl O O O Bi O Ti O Ti O Ti O Ti O Bi O O O O O O Bi O Ti O Ti O Ti O Ti O Bi O O O O O O Bi O Ti O Ti O Ti O Ti O Bi O O O O O O Bi O Ti O Ti O Ti O Ti O Bi O O O O O O Bi O Ti O Ti O Ti O Ti O Bi O O O O O O Bi O Ti O Ti O Ti O Ti O Bi O O O", "substrate_atoms": 60, "positions_from_the_learned_potential_A": [[1.89, 15.67, 7.54], [-0.0, 14.71, 9.22], [1.89, 12.8, 9.08], [1.89, 15.98, 10.76], [0.0, 13.53, 11.87], [1.89, 14.83, 13.44], [-0.0, 16.68, 13.44], [-0.0, 13.54, 14.99], [1.89, 15.96, 16.12], [0.0, 14.67, 17.67], [1.89, 12.81, 17.67], [1.89, 15.96, 19.23], [-0.0, 13.54, 20.35], [1.89, 14.83, 21.91], [-0.0, 16.68, 21.91], [0.01, 13.81, 23.53], [1.96, 15.94, 25.86], [0.09, 15.4, 27.78], [2.01, 13.37, 27.79], [-1.78, 17.27, 28.81], [1.89, 3.87, 7.54], [-0.0, 2.91, 9.22], [1.89, 1.0, 9.08], [1.89, 4.18, 10.76], [0.0, 1.74, 11.87], [1.89, 3.03, 13.44], [-0.0, 4.89, 13.44], [0.0, 1.74, 14.99], [1.89, 4.16, 16.12], [0.0, 2.87, 17.67], [1.89, 1.01, 17.67], [1.89, 4.16, 19.23], [0.0, 1.74, 20.35], [1.89, 3.03, 21.91], [-0.0, 4.89, 21.91], [0.01, 1.77, 23.48], [1.89, 4.25, 24.55], [0.01, 3.04, 26.13], [1.91, 1.18, 26.23], [1.89, 4.03, 27.8], [-0.0, 9.77, 7.54], [1.88, 8.81, 9.22], [-0.0, 6.9, 9.08], [-0.0, 10.08, 10.76], [1.89, 7.64, 11.87], [0.0, 8.93, 13.44], [1.89, 10.79, 13.44], [1.89, 7.64, 14.99], [-0.0, 10.06, 16.12], [1.89, 8.77, 17.67], [0.0, 6.91, 17.67], [-0.0, 10.06, 19.23], [1.89, 7.64, 20.35], [0.0, 8.93, 21.91], [1.89, 10.79, 21.91], [1.88, 7.61, 23.46], [-0.01, 10.04, 24.57], [1.86, 8.72, 26.1], [-0.02, 6.81, 26.25], [-0.04, 9.71, 27.7], [0.35, 7.0, 48.46], [0.05, 10.43, 48.19], [2.2, 13.4, 47.98], [1.59, 9.04, 47.69], [0.24, 15.59, 47.64], [2.11, 15.09, 47.38], [-1.65, 17.27, 47.45], [2.13, 3.61, 46.81], [2.14, 1.8, 47.16], [0.24, 17.59, 47.05], [0.25, 3.99, 47.15], [0.24, 6.15, 46.98], [2.13, 5.64, 46.81], [-0.15, 12.02, 46.84], [0.27, 8.06, 46.23], [1.99, 10.76, 46.1], [2.1, 14.67, 45.64], [0.24, 17.36, 45.29], [2.16, 3.48, 44.95], [0.22, 6.09, 44.72], [0.11, 1.99, 44.16], [2.1, 8.48, 44.28], [0.24, 8.13, 44.33], [0.19, 10.14, 44.17], [2.07, 14.27, 43.87], [2.14, 12.47, 43.89], [2.07, 10.51, 43.97], [0.19, 14.74, 43.63], [0.13, 16.7, 43.53], [-1.69, 16.47, 43.45], [2.43, 5.23, 43.54], [2.02, 1.06, 43.14], [0.22, 3.71, 42.92], [0.18, 7.52, 42.53], [2.07, 10.33, 42.14], [2.03, 14.15, 41.75], [0.23, 16.79, 41.54], [-0.09, 12.77, 41.19], [0.17, 1.43, 41.17], [2.05, 1.08, 41.12], [2.06, 3.1, 41.01], [0.18, 7.31, 40.74], [0.1, 5.41, 40.75], [0.18, 3.51, 40.76], [2.06, 7.71, 40.49], [2.05, 9.74, 40.38], [0.17, 9.39, 40.33], [1.8, 15.75, 40.31], [2.11, 11.73, 39.96], [0.14, 14.37, 39.75], [2.07, 0.49, 39.36], [0.18, 3.3, 38.97], [0.22, 7.11, 38.58], [2.02, 9.76, 38.36], [2.33, 5.74, 38.01], [0.19, 12.1, 37.99], [2.08, 11.74, 37.95], [2.07, 13.77, 37.83], [2.07, 0.27, 37.56], [0.26, 16.07, 37.57], [0.17, 14.18, 37.59], [0.18, 0.68, 37.32], [0.19, 2.71, 37.2], [2.08, 2.35, 37.16], [0.45, 8.72, 37.13], [0.13, 4.69, 36.79], [2.11, 7.34, 36.57], [2.06, 11.15, 36.18], [0.18, 13.96, 35.79], [2.03, 0.08, 35.4], [0.18, 2.71, 35.2], [1.79, 16.33, 34.78], [2.05, 5.04, 34.86], [0.16, 4.75, 34.82], [0.17, 6.74, 34.69], [2.07, 10.96, 34.38], [1.99, 9.01, 34.44], [2.06, 7.19, 34.47], [0.17, 11.35, 34.15], [0.13, 13.38, 34.0], [2.05, 13.0, 33.98], [1.89, 1.74, 34.09], [0.15, 15.41, 33.65], [0.14, 0.35, 33.37], [0.15, 4.1, 33.05], [2.04, 6.84, 32.67], [2.13, 10.64, 32.25], [0.14, 13.47, 32.05], [0.47, 9.35, 31.54], [2.03, 15.83, 31.69], [0.15, 15.38, 31.51], [0.14, 17.5, 31.34], [0.14, 3.91, 31.3], [0.15, 2.01, 31.15], [0.12, 0.2, 31.41], [2.03, 4.25, 30.96], [2.04, 6.38, 30.95], [0.14, 5.91, 30.68], [2.33, 12.31, 30.79], [1.95, 8.1, 30.33], [0.29, 11.07, 30.32], [0.11, 14.88, 29.83]], "relaxed_positions_A": [[1.89, 15.67, 7.54], [-0.0, 14.71, 9.22], [1.89, 12.8, 9.08], [1.89, 15.98, 10.76], [0.0, 13.53, 11.87], [1.89, 14.83, 13.44], [0.0, 16.68, 13.44], [0.0, 13.54, 14.99], [1.89, 15.96, 16.12], [0.0, 14.67, 17.67], [1.89, 12.81, 17.67], [1.89, 15.96, 19.23], [0.0, 13.54, 20.35], [1.89, 14.83, 21.91], [0.0, 16.68, 21.91], [0.01, 13.82, 23.54], [1.96, 15.96, 25.89], [0.09, 15.42, 27.76], [2.01, 13.38, 27.79], [-1.78, 17.28, 28.85], [1.89, 3.87, 7.54], [-0.0, 2.91, 9.22], [1.89, 1.0, 9.08], [1.89, 4.18, 10.76], [0.0, 1.74, 11.87], [1.89, 3.03, 13.44], [0.0, 4.89, 13.44], [0.0, 1.74, 14.99], [1.89, 4.16, 16.12], [0.0, 2.87, 17.67], [1.89, 1.01, 17.67], [1.89, 4.16, 19.23], [0.0, 1.74, 20.35], [1.89, 3.03, 21.91], [0.0, 4.89, 21.91], [0.0, 1.78, 23.5], [1.89, 4.27, 24.53], [0.01, 3.07, 26.09], [1.9, 1.2, 26.25], [1.88, 4.05, 27.79], [-0.0, 9.77, 7.54], [1.88, 8.81, 9.22], [-0.0, 6.9, 9.08], [-0.0, 10.08, 10.76], [1.89, 7.64, 11.87], [0.0, 8.93, 13.44], [1.89, 10.79, 13.44], [1.89, 7.64, 14.99], [0.0, 10.06, 16.12], [1.89, 8.77, 17.67], [0.0, 6.91, 17.67], [0.0, 10.06, 19.23], [1.89, 7.64, 20.35], [0.0, 8.93, 21.91], [1.89, 10.79, 21.91], [1.88, 7.6, 23.46], [-0.02, 10.04, 24.56], [1.86, 8.7, 26.05], [-0.02, 6.78, 26.23], [-0.04, 9.65, 27.69], [0.35, 6.99, 48.44], [0.05, 10.43, 48.17], [2.2, 13.4, 47.96], [1.59, 9.04, 47.67], [0.24, 15.59, 47.62], [2.11, 15.09, 47.36], [-1.65, 17.27, 47.43], [2.13, 3.61, 46.79], [2.14, 1.79, 47.14], [0.24, 17.59, 47.03], [0.25, 3.98, 47.13], [0.24, 6.14, 46.96], [2.13, 5.63, 46.79], [-0.15, 12.02, 46.81], [0.27, 8.06, 46.21], [1.99, 10.76, 46.07], [2.1, 14.66, 45.62], [0.24, 17.36, 45.27], [2.16, 3.47, 44.93], [0.22, 6.08, 44.7], [0.11, 1.99, 44.14], [2.1, 8.48, 44.26], [0.24, 8.12, 44.31], [0.19, 10.14, 44.15], [2.07, 14.27, 43.85], [2.14, 12.46, 43.87], [2.07, 10.5, 43.95], [0.18, 14.74, 43.61], [0.13, 16.7, 43.51], [-1.69, 16.46, 43.43], [2.43, 5.23, 43.52], [2.02, 1.06, 43.12], [0.22, 3.7, 42.9], [0.18, 7.52, 42.51], [2.07, 10.33, 42.12], [2.03, 14.14, 41.73], [0.23, 16.79, 41.52], [-0.09, 12.77, 41.17], [0.17, 1.43, 41.15], [2.05, 1.07, 41.1], [2.06, 3.1, 40.98], [0.18, 7.3, 40.72], [0.1, 5.4, 40.73], [0.18, 3.51, 40.74], [2.06, 7.71, 40.47], [2.05, 9.74, 40.36], [0.17, 9.38, 40.31], [1.8, 15.75, 40.29], [2.11, 11.73, 39.94], [0.14, 14.37, 39.72], [2.07, 0.48, 39.34], [0.18, 3.29, 38.95], [0.22, 7.11, 38.55], [2.02, 9.76, 38.34], [2.33, 5.74, 37.99], [0.19, 12.09, 37.97], [2.08, 11.74, 37.93], [2.07, 13.76, 37.81], [2.07, 0.27, 37.54], [0.26, 16.07, 37.55], [0.17, 14.17, 37.56], [0.18, 0.68, 37.3], [0.19, 2.71, 37.18], [2.08, 2.35, 37.14], [0.45, 8.71, 37.11], [0.13, 4.69, 36.76], [2.11, 7.34, 36.55], [2.06, 11.15, 36.16], [0.18, 13.96, 35.77], [2.03, 0.08, 35.38], [0.19, 2.72, 35.18], [1.78, 16.33, 34.76], [2.05, 5.05, 34.84], [0.15, 4.76, 34.79], [0.17, 6.75, 34.66], [2.07, 10.95, 34.35], [1.99, 9.01, 34.42], [2.06, 7.18, 34.43], [0.17, 11.34, 34.13], [0.15, 13.37, 33.98], [2.05, 12.99, 33.96], [1.86, 1.73, 34.05], [0.16, 15.4, 33.64], [0.14, 0.35, 33.36], [0.15, 4.1, 33.02], [2.04, 6.83, 32.64], [2.12, 10.65, 32.22], [0.12, 13.48, 32.03], [0.48, 9.36, 31.52], [2.03, 15.84, 31.7], [0.15, 15.4, 31.5], [0.14, 17.51, 31.36], [0.14, 3.92, 31.27], [0.15, 2.01, 31.16], [0.13, 0.19, 31.38], [2.03, 4.26, 30.95], [2.04, 6.39, 30.9], [0.14, 5.9, 30.64], [2.36, 12.31, 30.74], [1.94, 8.11, 30.32], [0.3, 11.06, 30.29], [0.11, 14.89, 29.82]], "largest_force_eV_per_A": 0.052}, "notes_on_the_results": {"warnings": ["The joined cell has rearranged, moving an atom of Dy in DyCl₃ by 1.8 Å, and another search could end elsewhere."]}, "run_times": ["structure search with the learned potential PET-MAD and D3 (162 atoms): 460 s on 16 vCPUs (AMD EPYC).", "r²SCAN+rVV10 potentials and edges of a bulk crystal in our DFT code, 2 runs (8 to 34 atoms): 7 to 15 s each on 16 vCPUs (AMD EPYC).", "HSE06 band edges of a bulk crystal in our DFT code (8 atoms): 21 s on 16 vCPUs (AMD EPYC).", "HSE06 band edges of a bulk crystal in our DFT code (34 atoms): 14 s on 60 vCPUs (AMD EPYC).", "r²SCAN+rVV10 relaxation of a slab in our DFT code, 3 runs (60 to 162 atoms): 56 to 581 s each on 16 vCPUs (AMD EPYC).", "r²SCAN+rVV10 single point of a slab in our DFT code, 3 runs (60 to 162 atoms): 50 to 292 s each on 16 vCPUs (AMD EPYC)."]}